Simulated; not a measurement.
{"subject": "a clean grain boundary", "material": "CoSi (B20)", "boundary": "Σ9 (114) twin boundary", "method": "Plane-wave PAW DFT in our DFT code, at 0 K, without vibrations or spin–orbit coupling, with r²SCAN from a ferromagnetic start, as it made the boundary magnetic. The cell is a periodic bicrystal of 192 atoms, with two equivalent boundaries about 13 Å apart. r²SCAN relaxed its atoms (to 0.01 eV/Å, from a shaken start in place of the program's test for saddles) and its third vector, with the other two held at r²SCAN's bulk lattice. The boundary's energy is the bicrystal's excess over the perfect crystal, on the same k-points in the plane. The work of separation is the energy to part one boundary into two faces in the same repeat, so it has no plastic work and no larger reconstruction. The faces are as the cut leaves them, and may keep part of the boundary. r²SCAN relaxed the faces on a coarser mesh, and their energy is on the bicrystal's. The values in PBEsol and RPBE are single points on r²SCAN's structures, scaled evenly to each method's own bulk volume. The bicrystal's mesh has 48 k-points, a Gaussian smearing of 0.15 eV is extrapolated to none, and the smooth cutoff's middle is 510 eV in r²SCAN, 450 eV in PBEsol and 450 eV in RPBE. The search for lower electronic states was on for these energies.", "search": "Potentials only proposed the structures. 4,280 trials, many with annealing, varied the grains' slide and the boundary's number of atoms, in one coincidence cell alone, at the crystal's own composition. Most ran on the learned potential NEP89, and the learned potential PET-MAD ranked the best. The first two searches, which were independent, ended on the same energy. r²SCAN relaxed 4 candidates, and this is the lowest that ended soundly, or the simplest within 0.003 J/m² plus 0.7% of it. The cut is the weakest that the potential found among 146 flat and wavy ones.", "lab_check": "Our energies of conducting compounds' boundaries have no lab check, as we found no usable measurement.", "our_tests": "These are of samples from all our crystals. Of 62 boundaries searched again, about three times as long and from other seeds, 4 fell by 3 to 5% in energy and no other by over 1%. In 30, grains 1.7 times as thick changed the energy by 1.3% on average (at most 6.5%), and the excess volume by 0.03 Å (10% of its mean). Relaxing 13 again, with no symmetry and the program's own tolerances and test for saddles, left 12 within 0.5%, while one grain of the other transformed. On six, VASP's r²SCAN was within 3% of our DFT code's in the work of separation, and in the energy within 4%, or 0.003 J/m² for a twin of 0.02.", "doubts": ["Its work of separation is an upper bound, as a larger repeat or a further search may find a weaker cut.", "Some of these results are doubtful; see the notes after them."], "geometry": {"relation": "The upper grain is the lower one turned by 180° about the boundary's normal.", "disorientation_deg": 38.9, "lower_grain's_directions": {"x": "[1-10]", "y": "[22-1]"}, "r²SCAN_lattice_constants_A": [4.382, 4.382, 4.382], "in_series": ["twins by 180° on planes through [1-10], at 38.9° (twice the plane's angle to (001))", "the misorientation of the (114) twin, on other planes through [1-10], at 0.0° (the plane's inclination to (114))"]}, "boundary_energy_J_m2": {"r²SCAN": 1.474, "PBEsol": 1.492, "RPBE": 1.286}, "work_of_separation_J_m2": {"r²SCAN": 3.07, "PBEsol": 3.75, "RPBE": 2.73}, "agreement": "The methods agree on the sign of the boundary's energy, and span 14% of r²SCAN's value. The methods agree on the sign of the work of separation, and span 33% of r²SCAN's value.", "r²SCAN_plain_faces": {"about": "r²SCAN relaxed the perfect crystal's slab, 14 Å thick or more and in its smallest repeat, at the flat cut on this plane that the potential found weakest. Where the grains' planes differ, it's the mean of their two slabs. The work to those faces is the work of that cleaving less the boundary's energy.", "work_of_cleaving_the_perfect_crystal_J_m2": 4.55, "work_of_separation_to_those_faces_J_m2": 3.08}, "r²SCAN_form": {"about": "A bond joins unlike atoms within 2.99 Å, so any between like atoms go uncounted. An atom is disturbed if its nearest shells, of twelve or more atoms, lie, as a root mean square, over a tenth of the shortest bond from their places in either grain. A hole's radius is the distance from its middle to the nearest nucleus. Counts are for one boundary.", "excess_volume_A3_per_A2": 0.28, "repeat_in_coincidence_cells": 1, "repeat's_area_A2": 81.5, "the_boundary's_plane_is": "no mirror or glide plane", "disturbed_atoms_per_nm2": 39.3, "net_bonds_missing_per_nm2": 9.8, "bonds_cut_in_separation_per_nm2": 27.0, "shortest_distances_A": {"bicrystal": {"Co–Co": 2.47, "Co–Si": 2.16, "Si–Si": 2.28}, "bulk": {"Co–Co": 2.7, "Co–Si": 2.29, "Si–Si": 2.71}}, "roomiest_hole's_radius_A": {"bicrystal": 2.06, "bulk": 1.79}}, "r²SCAN_sites": {"about": "The 12 most disturbed of the boundary's unlike sites, and then the bulk's.", "columns": ["element", "height_over_the_boundary_A", "in_each_repeat", "bonds", "shortest_bond_A", "mean_bond_A", "voronoi_volume_A3", "bader_charge_e", "moment_muB"], "rows": [["Co", 0.01, 1, 7, 2.16, 2.39, 11.1, -0.66, 0.31], ["Si", -0.22, 1, 7, 2.27, 2.42, 11.4, 0.45, -0.01], ["Si", -0.39, 1, 6, 2.17, 2.32, 11.0, 0.61, -0.01], ["Si", 0.67, 1, 7, 2.24, 2.42, 10.7, 0.53, -0.01], ["Si", -1.38, 1, 6, 2.21, 2.3, 11.1, 0.61, -0.02], ["Si", -0.41, 1, 6, 2.25, 2.3, 10.3, 0.46, -0.01], ["Co", -0.5, 1, 7, 2.19, 2.44, 11.7, -0.31, -0.03], ["Si", 0.71, 1, 6, 2.37, 2.43, 12.5, 0.41, -0.02], ["Co", 0.96, 1, 6, 2.17, 2.28, 10.5, -0.81, 0.15], ["Co", -1.03, 1, 5, 2.25, 2.3, 11.4, -0.52, 0.56], ["Si", -1.58, 1, 6, 2.18, 2.31, 10.2, 0.43, 0.0], ["Co", 1.81, 1, 6, 2.25, 2.31, 11.7, -0.61, -0.04], ["Co", "bulk", null, 7, 2.29, 2.35, 10.5, -0.53, 0.0], ["Si", "bulk", null, 7, 2.29, 2.35, 10.6, 0.53, 0.0]]}, "r²SCAN_other_forms": [{"repeat_in_coincidence_cells": 1, "boundary_energy_J_m2": 1.54, "excess_volume_A3_per_A2": 0.41}, {"repeat_in_coincidence_cells": 1, "boundary_energy_J_m2": 1.56, "excess_volume_A3_per_A2": 0.45}], "r²SCAN_structure": {"about": "The relaxed bicrystal, in Cartesian Å. One boundary lies at z = 12.68, and the other at about 0.", "cell": [[6.198, 0.0, 0.0], [0.0, 13.147, 0.0], [0.0, 0.0, 25.351]], "atoms": ["Co 5.95 8.74 0.01", "Si 1.64 5.59 0.67", "Co 1.15 12.83 0.68", "Si 5.76 10.99 0.71", "Si 5.18 0.43 0.91", "Co 0.28 3.79 0.93", "Co 5.69 6.33 0.96", "Si 4.15 4.73 1.12", "Co 3.56 11.82 1.25", "Co 4.20 2.51 1.70", "Si 4.70 8.41 1.74", "Co 2.64 9.32 1.81", "Co 3.22 6.69 1.87", "Si 1.07 7.70 1.90", "Si 2.69 0.72 1.93", "Si 2.09 3.33 2.07", "Co 0.44 1.56 2.30", "Si 1.68 11.35 2.45", "Co 5.74 12.24 2.72", "Co 0.17 9.64 2.77", "Co 1.06 5.46 2.83", "Si 5.72 3.61 3.06", "Si 4.17 10.56 3.10", "Si 5.11 6.27 3.17", "Co 3.51 4.52 3.42", "Si 4.78 1.15 3.57", "Co 2.65 2.01 3.86", "Co 3.33 12.55 3.86", "Co 4.16 8.35 3.86", "Si 2.60 6.55 4.10", "Si 2.02 9.20 4.10", "Si 1.11 0.32 4.13", "Co 0.42 7.45 4.44", "Si 1.65 4.06 4.66", "Co 1.09 11.28 4.74", "Co 0.18 2.31 4.92", "Co 5.71 4.94 4.93", "Si 5.75 9.49 5.06", "Si 5.17 12.10 5.13", "Si 4.17 3.24 5.23", "Co 3.54 10.37 5.43", "Si 4.75 7.00 5.70", "Co 4.19 1.04 5.82", "Co 2.62 7.88 5.94", "Co 3.27 5.24 5.99", "Si 2.64 12.39 6.09", "Si 2.05 1.87 6.18", "Si 1.07 6.18 6.26", "Co 0.44 0.13 6.47", "Si 1.68 9.94 6.68", "Co 1.07 3.96 6.89", "Co 5.76 10.80 6.95", "Co 0.18 8.18 6.99", "Si 5.73 2.14 7.14", "Si 5.13 4.80 7.23", "Si 4.20 9.12 7.26", "Co 3.52 3.04 7.52", "Si 4.78 12.85 7.73", "Co 4.16 6.89 7.93", "Co 2.63 0.56 7.99", "Co 3.30 11.11 8.01", "Si 2.61 5.06 8.19", "Si 2.05 7.74 8.24", "Si 1.11 12.03 8.32", "Co 0.41 5.97 8.56", "Si 1.65 2.59 8.77", "Co 1.14 9.85 8.94", "Co 5.69 3.45 9.02", "Co 0.20 0.85 9.10", "Si 5.77 8.03 9.17", "Si 5.20 10.72 9.30", "Si 4.16 1.78 9.35", "Co 3.56 8.97 9.52", "Si 4.73 5.47 9.83", "Co 4.21 12.75 9.96", "Co 2.59 6.38 10.06", "Co 3.20 3.76 10.12", "Si 2.73 10.97 10.27", "Si 1.01 4.66 10.36", "Si 2.05 0.40 10.43", "Co 0.46 11.85 10.71", "Si 1.71 8.43 10.83", "Co 5.83 9.36 11.02", "Co 1.03 2.52 11.05", "Si 4.21 7.60 11.09", "Co 0.12 6.69 11.10", "Si 5.72 0.76 11.29", "Si 5.04 3.30 11.36", "Co 3.57 1.54 11.64", "Co 4.12 5.46 12.17", "Co 3.43 9.46 12.26", "Co 2.80 12.18 12.26", "Si 1.26 10.39 12.27", "Si 2.00 6.01 12.28", "Si 5.00 11.25 12.39", "Si 2.62 3.44 12.45", "Co 0.25 4.41 12.68", "Si 4.56 7.56 13.34", "Co 5.05 0.32 13.35", "Si 0.44 2.16 13.38", "Si 1.02 12.72 13.59", "Co 5.92 9.35 13.61", "Co 0.51 6.82 13.63", "Si 2.04 8.42 13.79", "Co 2.64 1.33 13.92", "Co 2.00 10.64 14.38", "Si 1.50 4.73 14.41", "Co 3.56 3.83 14.48", "Co 2.98 6.45 14.55", "Si 5.13 5.44 14.58", "Si 3.50 12.42 14.60", "Si 4.11 9.82 14.74", "Co 5.76 11.58 14.98", "Si 4.51 1.80 15.13", "Co 0.46 0.91 15.40", "Co 6.03 3.51 15.44", "Co 5.14 7.68 15.50", "Si 0.47 9.54 15.73", "Si 2.03 2.59 15.78", "Si 1.09 6.88 15.84", "Co 2.69 8.63 16.10", "Si 1.41 12.00 16.25", "Co 3.55 11.14 16.53", "Co 2.87 0.60 16.53", "Co 2.04 4.80 16.54", "Si 3.60 6.60 16.77", "Si 4.18 3.95 16.78", "Si 5.09 12.82 16.80", "Co 5.78 5.69 17.12", "Si 4.54 9.09 17.34", "Co 5.11 1.86 17.42", "Co 6.02 10.84 17.60", "Co 0.48 8.21 17.60", "Si 0.45 3.66 17.74", "Si 1.03 1.04 17.81", "Si 2.02 9.90 17.91", "Co 2.66 2.78 18.10", "Si 1.44 6.15 18.38", "Co 2.01 12.11 18.50", "Co 3.58 5.27 18.62", "Co 2.93 7.90 18.67", "Si 3.56 0.76 18.76", "Si 4.15 11.28 18.85", "Si 5.13 6.97 18.94", "Co 5.75 13.02 19.14", "Si 4.52 3.21 19.36", "Co 5.13 9.19 19.56", "Co 0.44 2.35 19.63", "Co 6.01 4.96 19.67", "Si 0.47 11.01 19.82", "Si 1.07 8.35 19.91", "Si 2.00 4.03 19.93", "Co 2.68 10.10 20.19", "Si 1.42 0.30 20.40", "Co 2.03 6.26 20.60", "Co 3.57 12.59 20.66", "Co 2.90 2.04 20.69", "Si 3.59 8.09 20.87", "Si 4.15 5.41 20.92", "Si 5.09 1.12 21.00", "Co 5.79 7.18 21.24", "Si 4.55 10.56 21.45", "Co 5.06 3.30 21.61", "Co 0.50 9.70 21.69", "Co 6.00 12.30 21.77", "Si 0.43 5.11 21.85", "Si 1.00 2.43 21.97", "Si 2.04 11.37 22.02", "Co 2.64 4.18 22.20", "Si 1.47 7.68 22.50", "Co 1.99 0.40 22.64", "Co 3.61 6.76 22.74", "Co 2.99 9.39 22.80", "Si 3.47 2.18 22.94", "Si 5.19 8.48 23.04", "Si 4.14 12.74 23.10", "Co 5.74 1.30 23.39", "Si 4.49 4.71 23.51", "Co 0.37 3.79 23.69", "Co 5.16 10.63 23.73", "Si 1.99 5.55 23.77", "Co 6.07 6.46 23.78", "Si 0.48 12.38 23.97", "Si 1.16 9.85 24.04", "Co 2.63 11.61 24.32", "Co 2.08 7.69 24.85", "Co 2.77 3.68 24.93", "Co 3.40 0.97 24.93", "Si 4.93 2.76 24.94", "Si 4.20 7.14 24.96", "Si 1.20 1.90 25.07", "Si 3.58 9.71 25.13"]}, "notes_on_the_results": {"doubts": ["r²SCAN gives this crystal's boundaries and faces moments that are weaker or absent in our other methods, and which may be its error. ", "In r²SCAN the bicrystal is spin-polarised.", "In r²SCAN, PBEsol and RPBE the cleaved cell is spin-polarised."]}, "run_times": ["search for the boundary's low forms, on the learned potential NEP89 (in LAMMPS) and the learned potential PET-MAD, 4 runs: 1,887 to 2,577 s each on 16 vCPUs (AMD EPYC, Intel Xeon).", "r²SCAN relaxation of the bulk, in our DFT code (8 atoms): 51 s on 16 vCPUs (AMD EPYC).", "r²SCAN relaxation of one form of the boundary, with single points of it and of the perfect crystal, in our DFT code, 4 runs (188 to 192 atoms): 676 to 823 s each on 32 vCPUs (AMD EPYC, Intel Xeon).", "r²SCAN single points of the bicrystal and the perfect crystal, in our DFT code, in which at least one calculation stopped for want of memory: 8,879 s on 32 vCPUs (Intel Xeon).", "r²SCAN single points of the bicrystal and the perfect crystal, in our DFT code, 4 runs (188 to 192 atoms): 153 to 413 s each on one H100.", "search for the weakest cut, on the learned potential PET-MAD, 2 runs (192 atoms): 153 to 231 s each on 16 vCPUs (AMD EPYC, Intel Xeon).", "r²SCAN relaxation and single point of the cleaved cell, in our DFT code (192 atoms): 13,786 s on 32 vCPUs (AMD EPYC).", "r²SCAN relaxation and single point of the cleaved cell, in our DFT code, 3 runs (112 to 192 atoms): 102 to 1,307 s each on one H100.", "r²SCAN relaxation of one form of the boundary, with single points of it and of the perfect crystal, in our DFT code, 4 runs (188 to 192 atoms): 131 to 256 s each on one H100.", "PBEsol relaxation of the bulk, in our DFT code (8 atoms): 31 s on 16 vCPUs (AMD EPYC).", "PBEsol single points of the bicrystal and the perfect crystal, in our DFT code (96 atoms): 49 s on one H100.", "PBEsol single point of the cleaved cell, in our DFT code (192 atoms): 107 s on one H100.", "RPBE relaxation of the bulk, in our DFT code (8 atoms): 30 s on 16 vCPUs (AMD EPYC).", "RPBE single points of the bicrystal and the perfect crystal, in our DFT code (192 atoms): 82 s on one H100.", "RPBE single point of the cleaved cell, in our DFT code (192 atoms): 107 s on one H100.", "search for the perfect crystal's weakest flat cut, on the learned potential PET-MAD (112 atoms): 74 s on 8 vCPUs (AMD EPYC)."]}